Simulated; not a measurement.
{"formula": "Ti2Ag3", "space_group": "P4/nmm", "property": "Bader charges", "method": {"name": "r²SCAN, with Bader's analysis of the density", "program": "our DFT code", "known_error": "In our tests on over 100 crystals, our DFT code's and VASP's mean charges of an element differed by 0.01 e in the median, and by about 0.3 e at most, in perchlorates, where our DFT code's match a calculation with all the electrons."}, "notes": ["Sites are numbered by element in the order of the structure's list, and are given only where an element's atoms differ by 0.05 e or more.", "A Bader charge is not an oxidation state: in a salt it's usually smaller, and in an alloy it also counts how the atoms share the space.", "Our own script averages the atoms' charges, and gives any maximum of the density on a bond between two like atoms of a non-metal or metalloid to those atoms.", "Electrons between the atoms, as in an electride, count as an atom's unless the density has a maximum there.", "The remaining notes are on the crystal's structure and ground state.", "r²SCAN can give a metal moments that are too large, or that the real one lacks, and can choose the wrong order."], "values": {"mean_charges_e": {"Ti": 1.06, "Ag": -0.7}, "charges_of_unlike_sites_e": {"Ti1": 0.78, "Ti2": 1.34, "Ag1": -0.68, "Ag2": -0.67, "Ag3": -0.76}, "mean_basin_volumes_Å3": {"Ti": 12.7, "Ag": 19.7}}, "structure": {"origin_choice": 2, "cell": {"a": 3.337, "c": 15.177}, "sites": [["Ti", "2c", 0.25, 0.25, 0.0523], ["Ti", "2c", 0.25, 0.25, 0.6489], ["Ag", "2c", 0.25, 0.25, 0.253], ["Ag", "2c", 0.25, 0.25, 0.4503], ["Ag", "2c", 0.25, 0.25, 0.8481]], "relaxed_in": "r²SCAN", "starting_structure": "a guess, made by putting other elements into another crystal's structure, and relaxing or resizing it with learned potentials"}, "ground_state": {"method": "r²SCAN", "program": "our DFT code", "energy_above_hull_meV_per_atom": 64, "magnetic_order": "antiferromagnetic"}, "run_times": {"this_property": ["Our DFT code, r²SCAN single point with Bader charges (10 atoms, 512 k-points, spin-polarised): 3.0 min on 4 vCPUs (AMD EPYC)."]}}